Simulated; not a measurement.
{"formula": "Ti6Al2N", "space_group": "P-3m1", "property": "Bader charges", "method": {"name": "r²SCAN, with Bader's analysis of the density", "program": "our DFT code", "known_error": "In our tests on over 100 crystals, our DFT code's and VASP's mean charges of an element differed by 0.01 e in the median, and by about 0.3 e at most, in perchlorates, where our DFT code's match a calculation with all the electrons."}, "notes": ["A Bader charge is not an oxidation state: in a salt it's usually smaller, and in an alloy it also counts how the atoms share the space.", "Our own script averages the atoms' charges, and gives any maximum of the density on a bond between two like atoms of a non-metal or metalloid to those atoms.", "Electrons between the atoms, as in an electride, count as an atom's unless the density has a maximum there."], "caution": "The crystal's structure or ground state is in some doubt; see the notes after the results.", "values": {"mean_charges_e": {"Ti": 0.78, "Al": -1.35, "N": -1.93}, "mean_basin_volumes_Å3": {"Ti": 13.2, "Al": 22.8, "N": 11.2}, "electrons_outside_the_atoms_per_formula_unit": 0.04}, "structure": {"cell": {"a": 5.778, "c": 4.707}, "sites": [["Ti", "6i", 0.168, 0.832, 0.2559], ["Al", "2d", "1/3", "2/3", 0.7551], ["N", "1a", 0, 0, 0]], "relaxed_in": "r²SCAN", "starting_structure": "a guess, made by putting other elements into another crystal's structure, and relaxing or resizing it with learned potentials"}, "ground_state": {"method": "r²SCAN", "program": "our DFT code", "energy_above_hull_meV_per_atom": 8, "magnetic_order": "antiferromagnetic", "kind_of_order_is_decided_in_this_method": false}, "notes_on_the_results": {"notes": ["The density has maxima away from the nuclei, whose 0.04 electrons per formula unit belong to no atom.", "The remaining notes are on the crystal's structure and ground state.", "The magnetic order is undecided, since the lowest states are too close to rank with confidence. Only some starts reach its moments, and DFT often gives such a metal moments that the real one lacks, so this one's may not be real."]}, "run_times": {"this_property": ["Our DFT code, r²SCAN single point with Bader charges (18 atoms, 450 k-points, spin-polarised): 26 s on 16 vCPUs (AMD EPYC)."]}}